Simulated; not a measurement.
{"material": "Pm-3n Nb₃Te(110) on Pnnm PtO₂(010)", "family": "metals on semiconductors and insulators", "design": {"substrate": "PtO2", "film": "Nb3Te", "fit": 1}, "method": "One abrupt interface between two stoichiometric slabs in vacuum, at 0 K, with the film strained to the substrate. Indices are on the axes of each space group's standard setting. Each crystal was relaxed beforehand in r²SCAN+rVV10 in VASP. The learned potential PET-MAD ranked its faces and endings, and with D3 chose the arrangement, and but for magnetic metals and some other magnets set the film's thinning and inner displacements and each slab's far face, which DFT holds as they are. r²SCAN+rVV10 in our DFT code (PAW, 480 eV, dipole correction) relaxed up to 6 Å on each side of the interface, and the same atoms of each slab alone, for up to three pairs of endings. The values are those of the pair with the highest work of separation less the cost of its two cuts, which is the potential's less what the bare slabs gain in DFT. Band edges are those of the unstrained bulk crystals in HSE06, plus any spin–orbit shift from r²SCAN in VASP, lined up by the atoms' potentials in each slab's middle, and followed to the interface along any field there.", "check_against_measurements": {"summary": "The barriers were compared with published measurements on 249 pairs, whatever face was measured and with a pair's two barriers related by its measured gap, and were 0.45 eV off for electrons and 0.53 for holes (root mean square), with the largest misses on wide gaps. Their differences between two substrates under one metal beat predicting none, though for electrons only narrowly without the gaps of over 5 eV, but those between two metals on one substrate didn't: they were 0.44 eV off against 0.38, though 70% of those measured at 0.2 eV or more had the right sign. The works were compared with those of 62 pairs, mostly from liquid drops on ceramics or glass and then raised by 28% (the median by which the solid metals' calculated surface energies exceed their liquids' measured surface tensions), and were 0.76 J/m² too high on average, most of all on nitrides, SiC and diamond, and their differences were worse than predicting none (1.04 against 0.54 J/m²). The dipole is unchecked. Where two metals' barriers were calculated to differ by 0.65 eV or more, the measured difference was typically a third of that, so a ranking of metals is the calculation's, and may not hold in real contacts. The 25 electron barriers that were calculated at 0.6 eV or less, with 1.5 eV or more for holes, were 0.5 eV too low on average. About a fifth of the library was added after this comparison: most of its magnets, ordered alloys and semimetals, every crystal of over 24 atoms, and those with Pr, Nd or a noble gas. Eleven electron barriers with those metals, seven of them Cr's, were then 0.77 eV off, or 0.43 without Cr on BN, which was 2.2 eV too low. Three more were stopped unfinished.", "properties": {"electron barrier": {"bar": "missed, with an error in a change of substrate of 0.63 eV, against a bar of 0.40 and 1.31 for predicting no change", "least_change_taken_as_resolved": "0.65 eV"}, "hole barrier": {"bar": "missed, with an error in a change of substrate of 0.80 eV, against a bar of 0.40 and 1.71 for predicting no change", "least_change_taken_as_resolved": "0.8 eV"}}, "failed": {"a barrier's change between two metals on one substrate": "an error of 0.44 eV, against a bar of 0.40 and 0.38 for predicting no change", "work of separation": "an error in a change of 1.04 J/m², against a bar of 0.45 and 0.54 for predicting no change"}}, "known_limit": "Against measurements of liquid metals on crystals with a gap, this method's works of separation did worse than predicting no change. They are those of ideal, clean faces, and can be many times the measured ones, above all on diamond, SiC and nitrides.", "warnings": ["Nothing tests how far the two crystals would react in time, or whether this interface could be grown. Other faces, endings or oxygen contents can give very different values."], "caution": "Some of these results are doubtful; see the notes after them.", "substrate": {"formula": "PtO2", "space_group": "Pnnm", "lattice_lengths_A": [4.501, 4.525, 3.154], "face": "(010)", "cells_in_the_ending": 1, "outer_planes_before_relaxing": "O, Pt at 1.1 Å, O₂ at 2.2 Å (the cut goes through a plane of O₂, and leaves it partly filled, with O)", "on_the_relaxed_bare_face": "each element's outermost atom lies at a depth of 0.0 Å for O and 1.1 Å for Pt", "hse06_gap_eV": 2.11, "r2scan_rvv10_gap_without_spin_orbit_coupling_eV": 0.87, "spin_orbit_coupling_included": true, "bare_ionisation_energy_eV": 8.48, "bare_electron_affinity_eV": 6.36}, "film": {"formula": "Nb3Te", "space_group": "Pm-3n", "lattice_lengths_A": [5.254, 5.254, 5.254], "face": "(110)", "cells_in_the_ending": 1, "outer_planes_before_relaxing": "Nb₂, Nb₂ at 0.9 Å, Nb₂ at 1.9 Å, Te₂ at 2.8 Å", "on_the_relaxed_bare_face": "each element's outermost atom lies at a depth of 0.0 Å for Nb and 2.6 Å for Te", "note": "The lattice lengths are the unstrained crystal's, and the bare levels the strained film's.", "bare_work_function_eV": 3.55}, "fit": "1 cell of Nb₃Te(110) on 3 of PtO₂(010), with [001] along [101], in 42.6 Å² and 122 atoms; the film is strained by +4.9% and +4.0% in the plane and −2.8% along its normal", "values": {"electron_barrier_eV": 0.77, "hole_barrier_eV": 1.34, "work_of_separation_J_per_m2": 9.48, "shortest_distance_across_A": 1.89, "interface_dipole_eV": -3.58}, "standard_errors": {}, "definitions": {"electron_barrier_eV": "The substrate's conduction edge less the Fermi level.", "hole_barrier_eV": "The Fermi level less the substrate's valence edge.", "work_of_separation_J_per_m2": "The energy to part the interface into two relaxed slabs, with the film still strained.", "shortest_distance_across_A": "The shortest distance between an atom of the substrate and one of the film.", "interface_dipole_eV": "How far joining raises the film's levels against the substrate's, from where a common vacuum level puts them."}, "search": ["the learned potential PET-MAD, with D3's dispersion, relaxed 32 placings of 3 pairs of endings, and has a work of separation of 6.88 J/m² for this one", "PtO₂ ends, before relaxing and in one cell of its face, in O, Pt at 1.1 Å, O₂ at 2.2 Å (the cut goes through a plane of O₂, and leaves it partly filled, with O)", "Nb₃Te ends, before relaxing and in one cell of its face, in Nb₂, Nb₂ at 0.9 Å, Nb₂ at 1.9 Å, Te₂ at 2.8 Å"], "other_endings": [], "bonding": "shortest distance across 1.89 Å (Nb–O, the film's atom first); contacts within 1.17 times their covalent radii and 0.7 Å of both atoms' shortest: Nb–O 35.2 per nm² at 1.89–2.29 Å, Nb–Pt 14.1 per nm² at 2.46–2.71 Å, Te–Pt 2.3 per nm² at 2.90 Å", "structure": {"cell_A": [[3.154, 4.501, 0.0], [-6.309, 4.501, 0.0], [0.0, 0.0, 50.4]], "symbols": "O Pt O O Pt O O Pt O O Pt O O Pt O O Pt O O Pt O O Pt O O Pt O O Pt O O Pt O O Pt O O Pt O O Pt O O Pt O O Pt O O Pt O O Pt O O Pt O O Pt O O Pt O O Pt O O Pt O O Pt O O Pt O O Pt O O Pt O O Pt O O Pt O O Pt O Te Te Nb Nb Nb Nb Nb Nb Te Te Nb Nb Nb Nb Nb Nb Te Te Nb Nb Nb Nb Nb Nb Te Te Nb Nb Nb Nb Nb Nb", "substrate_atoms": 90, "positions_from_the_learned_potential_A": [[-3.16, 7.17, 6.87], [-1.58, 6.72, 7.96], [-3.16, 6.11, 9.05], [-4.73, 3.91, 9.01], [-3.16, 4.5, 10.18], [-1.58, 5.13, 11.26], [-3.15, 7.39, 11.34], [-1.58, 6.75, 12.42], [-3.15, 6.12, 13.51], [-4.73, 3.87, 13.6], [-3.15, 4.5, 14.68], [-1.58, 5.13, 15.77], [-3.15, 7.38, 15.86], [-1.58, 6.75, 16.95], [-3.15, 6.12, 18.03], [-4.73, 3.87, 18.12], [-3.15, 4.5, 19.21], [-1.58, 5.13, 20.29], [-3.15, 7.38, 20.39], [-1.58, 6.75, 21.47], [-3.15, 6.12, 22.56], [-4.73, 3.87, 22.65], [-3.15, 4.51, 23.72], [-1.57, 5.13, 24.83], [-3.17, 7.44, 24.91], [-1.58, 6.79, 25.93], [-3.16, 6.08, 27.0], [-4.89, 3.81, 27.22], [-3.4, 4.49, 28.34], [-1.73, 4.93, 29.41], [-0.0, 2.66, 6.87], [-4.73, 6.72, 7.96], [-0.0, 1.61, 9.05], [1.58, 3.91, 9.01], [-0.0, 0.0, 10.18], [-4.73, 5.13, 11.26], [-0.0, 2.89, 11.34], [1.58, 2.25, 12.42], [0.0, 1.62, 13.51], [1.58, 3.87, 13.6], [0.0, 0.0, 14.68], [-4.73, 5.13, 15.77], [-0.0, 2.88, 15.86], [1.58, 2.25, 16.95], [0.0, 1.62, 18.03], [1.58, 3.87, 18.12], [0.0, 0.0, 19.21], [-4.73, 5.13, 20.29], [-0.0, 2.88, 20.39], [1.58, 2.25, 21.47], [0.0, 1.62, 22.56], [1.58, 3.87, 22.65], [-0.0, 0.01, 23.72], [-4.73, 5.17, 24.79], [-0.01, 2.89, 24.9], [1.54, 2.25, 25.99], [0.01, 1.43, 26.95], [1.47, 3.6, 27.52], [-2.36, 7.67, 29.0], [-4.72, 5.96, 30.49], [-3.16, 2.66, 6.87], [-1.58, 2.21, 7.96], [-0.0, 6.11, 9.05], [-1.58, 3.91, 9.01], [-0.0, 4.5, 10.18], [1.58, 5.13, 11.26], [-3.15, 2.89, 11.34], [-1.58, 2.25, 12.42], [-0.0, 6.12, 13.51], [-1.58, 3.87, 13.6], [0.0, 4.5, 14.68], [1.58, 5.13, 15.77], [-3.15, 2.88, 15.86], [-1.58, 2.25, 16.95], [-0.0, 6.12, 18.03], [-1.58, 3.87, 18.12], [0.0, 4.5, 19.21], [1.58, 5.13, 20.29], [-3.15, 2.88, 20.39], [-1.58, 2.25, 21.47], [-0.0, 6.12, 22.56], [-1.58, 3.87, 22.65], [-0.01, 4.5, 23.72], [1.57, 5.13, 24.78], [-3.14, 2.93, 24.91], [-1.54, 2.2, 25.99], [-0.03, 6.11, 26.97], [-1.55, 3.36, 27.58], [-0.14, 4.47, 28.28], [1.27, 5.28, 29.66], [-0.39, 5.93, 43.52], [-5.09, 5.91, 43.53], [-2.66, 4.18, 42.62], [-2.81, 7.67, 42.62], [-1.16, 1.43, 41.7], [0.43, 3.68, 41.71], [-4.23, 5.31, 40.86], [-1.23, 6.54, 40.86], [-3.52, 8.18, 39.94], [-1.94, 3.67, 39.94], [0.4, 2.0, 39.11], [0.44, 5.35, 39.11], [-4.3, 3.68, 38.16], [-2.73, 5.93, 38.16], [-1.14, 3.1, 37.23], [1.99, 4.25, 37.23], [-0.37, 5.92, 36.35], [-5.09, 5.92, 36.35], [-2.74, 4.24, 35.47], [-2.71, 7.61, 35.47], [-1.16, 1.4, 34.56], [0.42, 3.67, 34.56], [-4.29, 5.37, 33.66], [-1.12, 6.43, 33.58], [-3.48, 8.18, 32.77], [-1.97, 3.62, 32.78], [0.25, 2.08, 31.91], [0.58, 5.24, 31.75], [-4.25, 3.78, 31.08], [-2.5, 5.92, 31.01], [-1.72, 2.84, 29.81], [1.63, 3.15, 29.48]], "relaxed_positions_A": [[-3.16, 7.17, 6.87], [-1.58, 6.72, 7.96], [-3.16, 6.11, 9.05], [-4.73, 3.91, 9.01], [-3.16, 4.5, 10.18], [-1.58, 5.13, 11.26], [-3.15, 7.39, 11.34], [-1.58, 6.75, 12.42], [-3.15, 6.12, 13.51], [-4.73, 3.87, 13.6], [-3.15, 4.5, 14.68], [-1.58, 5.13, 15.77], [-3.15, 7.38, 15.86], [-1.58, 6.75, 16.95], [-3.15, 6.12, 18.03], [-4.73, 3.87, 18.12], [-3.15, 4.5, 19.21], [-1.58, 5.13, 20.29], [-3.15, 7.38, 20.39], [-1.58, 6.75, 21.47], [-3.15, 6.12, 22.56], [-4.73, 3.87, 22.65], [-3.15, 4.5, 23.73], [-1.56, 5.14, 24.84], [-3.17, 7.37, 24.87], [-1.59, 6.79, 26.04], [-3.17, 5.85, 26.81], [-4.84, 3.72, 27.43], [-3.65, 5.05, 28.68], [-1.37, 6.7, 30.53], [-0.0, 2.66, 6.87], [-4.73, 6.72, 7.96], [-0.0, 1.61, 9.05], [1.58, 3.91, 9.01], [-0.0, 0.0, 10.18], [-4.73, 5.13, 11.26], [-0.0, 2.89, 11.34], [1.58, 2.25, 12.42], [0.0, 1.62, 13.51], [1.58, 3.87, 13.6], [0.0, 0.0, 14.68], [-4.73, 5.13, 15.77], [0.0, 2.88, 15.86], [1.58, 2.25, 16.95], [0.0, 1.62, 18.03], [1.58, 3.87, 18.12], [0.0, 0.0, 19.21], [-4.73, 5.13, 20.29], [0.0, 2.88, 20.39], [1.58, 2.25, 21.47], [0.0, 1.62, 22.56], [1.58, 3.87, 22.65], [-0.01, -0.01, 23.72], [-4.74, 5.1, 24.78], [-0.05, 2.9, 24.91], [1.57, 2.22, 25.89], [-0.04, 1.61, 27.07], [1.55, 3.68, 27.25], [-3.17, 8.38, 28.82], [-5.54, 6.43, 30.58], [-3.16, 2.66, 6.87], [-1.58, 2.21, 7.96], [-0.0, 6.11, 9.05], [-1.58, 3.91, 9.01], [-0.0, 4.5, 10.18], [1.58, 5.13, 11.26], [-3.15, 2.89, 11.34], [-1.58, 2.25, 12.42], [0.0, 6.12, 13.51], [-1.58, 3.87, 13.6], [0.0, 4.5, 14.68], [1.58, 5.13, 15.77], [-3.15, 2.88, 15.86], [-1.58, 2.25, 16.95], [0.0, 6.12, 18.03], [-1.58, 3.87, 18.12], [0.0, 4.5, 19.21], [1.58, 5.13, 20.29], [-3.15, 2.88, 20.39], [-1.58, 2.25, 21.47], [0.0, 6.12, 22.56], [-1.58, 3.87, 22.65], [-0.01, 4.5, 23.74], [1.58, 5.12, 24.83], [-3.19, 2.91, 24.93], [-1.66, 2.25, 25.99], [-0.02, 6.16, 27.08], [-1.06, 3.61, 28.42], [1.26, 4.69, 30.36], [1.29, 7.48, 30.89], [-0.88, 7.03, 43.76], [-5.58, 7.01, 43.76], [-3.15, 5.27, 42.86], [-3.3, 8.77, 42.85], [-1.65, 2.52, 41.93], [-0.07, 4.77, 41.94], [-4.72, 6.41, 41.1], [-1.73, 7.64, 41.09], [-4.02, 9.28, 40.18], [-2.43, 4.77, 40.18], [-0.09, 3.1, 39.34], [-0.05, 6.45, 39.34], [-4.8, 4.77, 38.39], [-3.22, 7.02, 38.39], [-1.63, 4.2, 37.46], [1.49, 5.34, 37.46], [-0.86, 7.02, 36.59], [-5.59, 7.02, 36.59], [-3.24, 5.34, 35.71], [-3.21, 8.7, 35.71], [-1.63, 2.56, 34.75], [-0.06, 4.8, 34.78], [-4.8, 6.5, 33.86], [-1.62, 7.57, 33.83], [-3.95, 9.25, 33.04], [-2.53, 4.89, 33.03], [-0.16, 3.18, 32.03], [-0.02, 6.32, 32.03], [-4.88, 4.41, 30.98], [-3.46, 6.81, 31.01], [-1.54, 4.7, 29.9], [0.64, 2.7, 28.59]], "largest_force_eV_per_A": 0.054}, "notes_on_the_results": {"warnings": ["Alone, the slab of PtO₂ has states deep in its gap, as a face that isn't fully reconstructed does. Its bare levels, the dipole and the work may therefore be far from a real surface's, and so may the line-up where the crystals hardly bond.", "The joined cell has rearranged, moving an atom of O in PtO₂ by 2.8 Å and an atom of Nb in Nb₃Te by 3.2 Å, and another search could end elsewhere.", "The crystals have begun to react or mix, and the values include that. These atoms have lost at least half of their shortest bonds to their own crystal, and are bonded to the other: 3 Pt of PtO₂ (from O to Nb) and 4 O of PtO₂ (from Pt to Nb)."]}, "run_times": ["structure search with the learned potential PET-MAD and D3 (122 atoms): 369 s on 16 vCPUs (AMD EPYC).", "r²SCAN+rVV10 potentials and edges of a bulk crystal in our DFT code (6 atoms): 5 s on 16 vCPUs (AMD EPYC).", "HSE06 band edges of a bulk crystal in our DFT code (6 atoms): 6 s on 16 vCPUs (AMD EPYC).", "r²SCAN+rVV10 relaxation of a slab in our DFT code, 4 runs (32 to 122 atoms): 71 to 1,083 s each on 16 vCPUs (AMD EPYC, Intel Xeon).", "r²SCAN+rVV10 single point of a slab in our DFT code, 3 runs (32 to 122 atoms): 35 to 281 s each on 16 vCPUs (AMD EPYC, Intel Xeon)."]}